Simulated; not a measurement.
{"material": "P6₃mc MgTe(10-10) on Fm-3m SrO(100)", "family": "junctions of semiconductors and insulators", "design": {"substrate": "SrO", "film": "MgTe", "fit": 1}, "method": "One abrupt interface between two stoichiometric slabs in vacuum, at 0 K, with the film strained to the substrate. Indices are on the axes of each space group's standard setting. Each crystal was relaxed beforehand in r²SCAN+rVV10 in VASP. The learned potential PET-MAD ranked its faces and endings, and with D3 chose the arrangement, and but for magnetic metals and some other magnets set the film's thinning and inner displacements and each slab's far face, which DFT holds as they are. r²SCAN+rVV10 in our DFT code (PAW, 480 eV, dipole correction) relaxed up to 6 Å on each side of the interface, and the same atoms of each slab alone, for up to three pairs of endings. The values are those of the pair with the highest work of separation less the cost of its two cuts, which is the potential's less what the bare slabs gain in DFT. Band edges are those of the unstrained bulk crystals in HSE06, plus any spin–orbit shift from r²SCAN in VASP, lined up by the atoms' potentials in each slab's middle, and followed to the interface along any field there.", "check_against_measurements": {"summary": "The valence offsets were compared with published measurements on 103 pairs, whatever face was measured, and the conduction offsets on 40, many of them derived from measured gaps. They were 0.91 and 0.93 eV off (root mean square). Half of the valence offsets were within 0.38 eV, but 19 missed by over 1 eV, and the worst by 3.9 eV. Sorted afterwards, those with a face that is said to be made neutral by a partly filled plane, or with a warning of a field, did no better than predicting no change, and those with a gap of over 6 eV were about 1.2 eV off. The work and the dipole are unchecked. About a fifth of the library was added after this comparison: most of its magnets, ordered alloys and semimetals, every crystal of over 24 atoms, and those with Pr, Nd or a noble gas.", "properties": {"valence offset": {"bar": "missed, with a mean error in a change of 0.92 eV, against a bar of 0.35 and 1.76 for predicting no change", "least_change_taken_as_resolved": "0.95 eV"}, "conduction offset": {"bar": "missed, with a mean error in a change of 0.70 eV, against a bar of 0.35 and 1.42 for predicting no change", "least_change_taken_as_resolved": "0.95 eV"}}}, "known_limit": "Our DFT code often warns that a k-mesh, which is shifted off Γ, lacks the crystal's symmetry. For 107 bulk crystals with that warning, the HSE06 gaps were within 0.1 eV of VASP's. Its effect on the slabs is untested.", "warnings": ["Nothing tests how far the two crystals would react in time, or whether this interface could be grown. Other faces, endings or oxygen contents can give very different values."], "substrate": {"formula": "SrO", "space_group": "Fm-3m", "lattice_lengths_A": [5.149, 5.149, 5.149], "face": "(100)", "cells_in_the_ending": 1, "outer_planes_before_relaxing": "SrO, SrO at 2.6 Å", "on_the_relaxed_bare_face": "each element's outermost atom lies at a depth of 0.0 Å for Sr and 0.1 Å for O", "hse06_gap_eV": 4.77, "r2scan_rvv10_gap_without_spin_orbit_coupling_eV": 3.75, "spin_orbit_coupling_included": true, "bare_ionisation_energy_eV": 4.81, "bare_electron_affinity_eV": 0.04}, "film": {"formula": "MgTe", "space_group": "P6_3mc", "lattice_lengths_A": [4.554, 4.554, 7.436], "face": "(10-10)", "cells_in_the_ending": 1, "outer_planes_before_relaxing": "MgTe, MgTe at 1.3 Å", "on_the_relaxed_bare_face": "each element's outermost atom lies at a depth of 0.0 Å for Te and 0.9 Å for Mg", "note": "The lattice lengths are the unstrained crystal's, and the bare levels the strained film's.", "hse06_gap_eV": 3.11, "r2scan_rvv10_gap_without_spin_orbit_coupling_eV": 3.15, "spin_orbit_coupling_included": true, "bare_ionisation_energy_eV": 6.23, "bare_electron_affinity_eV": 3.12}, "fit": "4 cells of MgTe(10-10) on 10 of SrO(100), with [0001] along [011], in 132.6 Å² and 220 atoms; the film is strained by −0.1% and −2.1% in the plane and +1.0% along its normal", "values": {"valence_offset_eV": 1.58, "conduction_offset_eV": -0.08, "work_of_separation_J_per_m2": 0.72, "shortest_distance_across_A": 1.98, "interface_dipole_eV": 3.0, "alignment": "between types I and II, as the two conduction edges are nearly level"}, "standard_errors": {}, "definitions": {"valence_offset_eV": "The film's valence edge less the substrate's.", "conduction_offset_eV": "The film's conduction edge less the substrate's.", "work_of_separation_J_per_m2": "The energy to part the interface into two relaxed slabs, with the film still strained.", "shortest_distance_across_A": "The shortest distance between an atom of the substrate and one of the film.", "interface_dipole_eV": "How far joining raises the film's levels against the substrate's, from where a common vacuum level puts them."}, "search": ["the learned potential PET-MAD, with D3's dispersion, relaxed 32 placings, and has a work of separation of 0.74 J/m² for this one", "SrO ends, before relaxing and in one cell of its face, in SrO, SrO at 2.6 Å", "MgTe ends, before relaxing and in one cell of its face, in MgTe, MgTe at 1.3 Å"], "other_endings": [], "bonding": "shortest distance across 1.98 Å (Mg–O, the film's atom first); contacts within 1.17 times their covalent radii and 0.7 Å of both atoms' shortest: Mg–O 3.0 per nm² at 1.98–2.00 Å, Te–Sr 6.0 per nm² at 3.25–3.79 Å", "structure": {"cell_A": [[7.282, 0.0, 0.0], [0.0, 18.204, 0.0], [0.0, 0.0, 50.4]], "symbols": "Sr O Sr O Sr O Sr O Sr O Sr O Sr O Sr O Sr O Sr O Sr O Sr O Sr O Sr O Sr O Sr O Sr O Sr O Sr O Sr O Sr O Sr O Sr O Sr O Sr O Sr O Sr O Sr O Sr O Sr O Sr O Sr O Sr O Sr O Sr O Sr O Sr O Sr O Sr O Sr O Sr O Sr O Sr O Sr O Sr O Sr O Sr O Sr O Sr O Sr O Sr O Sr O Sr O Sr O Sr O Sr O Sr O Sr O Sr O Sr O Sr O Sr O Sr O Sr O Sr O Sr O Sr O Sr O Sr O Sr O Mg Te Mg Te Mg Te Mg Te Mg Te Mg Te Mg Te Mg Te Mg Te Mg Te Mg Te Mg Te Mg Te Mg Te Mg Te Mg Te Mg Te Mg Te Mg Te Mg Te Mg Te Mg Te Mg Te Mg Te Mg Te Mg Te Mg Te Mg Te Mg Te Mg Te Mg Te Mg Te Mg Te Mg Te Mg Te Mg Te Mg Te Mg Te Mg Te Mg Te", "substrate_atoms": 140, "positions_from_the_learned_potential_A": [[7.28, 0.0, 7.42], [1.82, 1.82, 7.49], [1.82, 1.82, 9.97], [7.28, 0.0, 9.97], [0.0, 0.0, 12.55], [1.82, 1.82, 12.55], [1.82, 1.82, 15.13], [0.0, 0.0, 15.13], [0.0, 0.0, 17.7], [1.82, 1.82, 17.7], [1.84, 1.8, 20.27], [0.02, 0.03, 20.23], [7.25, 18.1, 22.74], [1.82, 1.6, 23.37], [7.28, 3.64, 7.42], [1.82, 5.46, 7.49], [1.82, 5.46, 9.97], [7.28, 3.64, 9.97], [-0.0, 3.64, 12.55], [1.82, 5.46, 12.55], [1.82, 5.46, 15.13], [-0.0, 3.64, 15.13], [-0.0, 3.64, 17.7], [1.82, 5.46, 17.7], [1.83, 5.45, 20.34], [0.07, 3.63, 20.36], [7.19, 3.53, 22.91], [1.87, 5.37, 23.31], [7.28, 7.28, 7.42], [1.82, 9.1, 7.49], [1.82, 9.1, 9.97], [7.28, 7.28, 9.97], [-0.0, 7.28, 12.55], [1.82, 9.1, 12.55], [1.82, 9.1, 15.13], [-0.0, 7.28, 15.13], [-0.0, 7.28, 17.7], [1.82, 9.1, 17.7], [1.82, 9.11, 20.33], [0.05, 7.28, 20.39], [7.09, 7.28, 22.99], [1.87, 9.2, 23.31], [7.28, 10.92, 7.42], [1.82, 12.74, 7.49], [1.82, 12.74, 9.97], [7.28, 10.92, 9.97], [-0.0, 10.92, 12.55], [1.82, 12.74, 12.55], [1.82, 12.74, 15.13], [-0.0, 10.92, 15.13], [-0.0, 10.92, 17.7], [1.82, 12.74, 17.7], [1.84, 12.76, 20.26], [0.07, 10.93, 20.36], [7.2, 11.04, 22.91], [1.82, 12.96, 23.37], [7.28, 14.56, 7.42], [1.82, 16.38, 7.49], [1.82, 16.39, 9.97], [7.28, 14.56, 9.97], [-0.0, 14.56, 12.55], [1.82, 16.38, 12.55], [1.82, 16.38, 15.13], [-0.0, 14.56, 15.13], [-0.0, 14.56, 17.7], [1.82, 16.38, 17.7], [1.86, 16.38, 20.25], [0.03, 14.53, 20.24], [7.26, 14.68, 22.75], [1.85, 16.38, 22.64], [3.64, 0.0, 7.42], [5.46, 1.82, 7.49], [5.46, 1.82, 9.97], [3.64, 0.0, 9.97], [3.64, -0.0, 12.55], [5.46, 1.82, 12.55], [5.46, 1.82, 15.13], [3.64, -0.0, 15.13], [3.64, -0.0, 17.7], [5.46, 1.82, 17.7], [5.44, 1.82, 20.24], [3.64, 0.03, 20.27], [3.76, 18.11, 22.94], [5.44, 1.87, 22.61], [3.64, 3.64, 7.42], [5.46, 5.46, 7.49], [5.46, 5.46, 9.97], [3.64, 3.64, 9.97], [3.64, 3.64, 12.55], [5.46, 5.46, 12.55], [5.46, 5.46, 15.13], [3.64, 3.64, 15.13], [3.64, 3.64, 17.7], [5.46, 5.46, 17.7], [5.45, 5.45, 20.28], [3.57, 3.64, 20.35], [3.77, 3.59, 23.02], [5.39, 5.49, 22.62], [3.64, 7.28, 7.42], [5.46, 9.1, 7.49], [5.46, 9.1, 9.97], [3.64, 7.28, 9.97], [3.64, 7.28, 12.55], [5.46, 9.1, 12.55], [5.46, 9.1, 15.13], [3.64, 7.28, 15.13], [3.64, 7.28, 17.7], [5.46, 9.1, 17.7], [5.45, 9.11, 20.28], [3.57, 7.28, 20.35], [3.7, 7.28, 22.98], [5.39, 9.07, 22.62], [3.64, 10.92, 7.42], [5.46, 12.74, 7.49], [5.46, 12.74, 9.97], [3.64, 10.92, 9.97], [3.64, 10.92, 12.55], [5.46, 12.74, 12.55], [5.46, 12.74, 15.13], [3.64, 10.92, 15.13], [3.64, 10.92, 17.7], [5.46, 12.74, 17.7], [5.45, 12.74, 20.25], [3.57, 10.92, 20.35], [3.78, 10.97, 23.02], [5.44, 12.69, 22.61], [3.64, 14.56, 7.42], [5.46, 16.38, 7.49], [5.46, 16.39, 9.97], [3.64, 14.56, 9.97], [3.64, 14.56, 12.55], [5.46, 16.38, 12.55], [5.46, 16.38, 15.13], [3.64, 14.56, 15.13], [3.64, 14.56, 17.7], [5.46, 16.38, 17.7], [5.44, 16.38, 20.2], [3.64, 14.53, 20.27], [3.77, 14.64, 22.95], [5.48, 16.38, 22.6], [4.91, 16.38, 42.09], [2.42, 16.37, 42.98], [1.81, 14.1, 41.52], [6.26, 14.1, 41.35], [5.39, 14.11, 38.69], [2.62, 14.12, 38.79], [1.79, 11.84, 37.42], [6.3, 11.84, 37.42], [5.43, 16.39, 34.77], [2.66, 16.39, 34.77], [1.79, 14.12, 33.43], [6.3, 14.11, 33.43], [5.43, 14.12, 30.79], [2.66, 14.12, 30.79], [1.84, 11.83, 29.44], [6.37, 11.83, 29.6], [5.31, 16.38, 26.96], [2.56, 16.38, 26.35], [1.62, 13.53, 25.28], [6.22, 14.07, 25.77], [4.91, 2.73, 42.09], [2.42, 2.72, 42.98], [1.81, 0.45, 41.52], [6.26, 0.45, 41.35], [5.39, 0.46, 38.69], [2.62, 0.46, 38.79], [1.79, 16.39, 37.42], [6.3, 16.39, 37.42], [5.43, 2.74, 34.77], [2.66, 2.74, 34.77], [1.79, 0.46, 33.43], [6.3, 0.46, 33.43], [5.43, 0.46, 30.79], [2.66, 0.46, 30.79], [1.88, 16.39, 29.18], [6.37, 16.39, 29.53], [5.46, 2.76, 27.03], [2.7, 3.03, 26.78], [1.62, 1.03, 25.27], [6.22, 0.49, 25.77], [4.91, 7.28, 42.09], [2.42, 7.27, 42.98], [1.81, 5.0, 41.52], [6.26, 5.0, 41.35], [5.39, 5.01, 38.69], [2.62, 5.01, 38.79], [1.79, 2.74, 37.42], [6.3, 2.74, 37.42], [5.43, 7.29, 34.77], [2.66, 7.29, 34.77], [1.79, 5.01, 33.43], [6.3, 5.01, 33.43], [5.43, 5.01, 30.79], [2.66, 5.01, 30.79], [1.83, 2.74, 29.44], [6.37, 2.74, 29.6], [5.47, 7.28, 27.03], [2.71, 7.28, 26.77], [1.69, 5.22, 25.27], [6.27, 5.03, 25.72], [4.91, 11.83, 42.09], [2.42, 11.82, 42.98], [1.81, 9.55, 41.52], [6.26, 9.55, 41.35], [5.39, 9.56, 38.69], [2.62, 9.56, 38.79], [1.79, 7.29, 37.42], [6.3, 7.29, 37.42], [5.43, 11.84, 34.77], [2.66, 11.84, 34.77], [1.79, 9.57, 33.43], [6.3, 9.56, 33.43], [5.43, 9.56, 30.79], [2.66, 9.56, 30.79], [1.83, 7.29, 29.45], [6.37, 7.29, 29.59], [5.46, 11.79, 27.03], [2.71, 11.53, 26.78], [1.69, 9.34, 25.27], [6.27, 9.53, 25.72]], "relaxed_positions_A": [[7.28, 0.0, 7.42], [1.82, 1.82, 7.49], [1.82, 1.82, 9.97], [7.28, 0.0, 9.97], [0.0, 0.0, 12.55], [1.82, 1.82, 12.55], [1.82, 1.82, 15.13], [0.0, 0.0, 15.13], [0.0, 0.0, 17.7], [1.82, 1.82, 17.7], [1.84, 1.8, 20.27], [0.02, 0.03, 20.23], [7.25, 18.1, 22.74], [1.82, 1.6, 23.35], [7.28, 3.64, 7.42], [1.82, 5.46, 7.49], [1.82, 5.46, 9.97], [7.28, 3.64, 9.97], [0.0, 3.64, 12.55], [1.82, 5.46, 12.55], [1.82, 5.46, 15.13], [0.0, 3.64, 15.13], [0.0, 3.64, 17.7], [1.82, 5.46, 17.7], [1.82, 5.45, 20.34], [0.06, 3.63, 20.35], [7.19, 3.53, 22.91], [1.87, 5.37, 23.3], [7.28, 7.28, 7.42], [1.82, 9.1, 7.49], [1.82, 9.1, 9.97], [7.28, 7.28, 9.97], [0.0, 7.28, 12.55], [1.82, 9.1, 12.55], [1.82, 9.1, 15.13], [0.0, 7.28, 15.13], [0.0, 7.28, 17.7], [1.82, 9.1, 17.7], [1.82, 9.11, 20.34], [0.05, 7.28, 20.38], [7.09, 7.28, 22.98], [1.87, 9.19, 23.3], [7.28, 10.92, 7.42], [1.82, 12.74, 7.49], [1.82, 12.74, 9.97], [7.28, 10.92, 9.97], [0.0, 10.92, 12.55], [1.82, 12.74, 12.55], [1.82, 12.74, 15.13], [0.0, 10.92, 15.13], [0.0, 10.92, 17.7], [1.82, 12.74, 17.7], [1.84, 12.77, 20.27], [0.07, 10.93, 20.35], [7.19, 11.04, 22.91], [1.82, 12.96, 23.35], [7.28, 14.56, 7.42], [1.82, 16.38, 7.49], [1.82, 16.39, 9.97], [7.28, 14.56, 9.97], [0.0, 14.56, 12.55], [1.82, 16.38, 12.55], [1.82, 16.38, 15.13], [0.0, 14.56, 15.13], [0.0, 14.56, 17.7], [1.82, 16.38, 17.7], [1.86, 16.38, 20.25], [0.02, 14.53, 20.23], [7.26, 14.68, 22.74], [1.85, 16.38, 22.63], [3.64, 0.0, 7.42], [5.46, 1.82, 7.49], [5.46, 1.82, 9.97], [3.64, 0.0, 9.97], [3.64, 0.0, 12.55], [5.46, 1.82, 12.55], [5.46, 1.82, 15.13], [3.64, 0.0, 15.13], [3.64, 0.0, 17.7], [5.46, 1.82, 17.7], [5.45, 1.82, 20.24], [3.64, 0.03, 20.26], [3.76, 18.12, 22.94], [5.44, 1.87, 22.59], [3.64, 3.64, 7.42], [5.46, 5.46, 7.49], [5.46, 5.46, 9.97], [3.64, 3.64, 9.97], [3.64, 3.64, 12.55], [5.46, 5.46, 12.55], [5.46, 5.46, 15.13], [3.64, 3.64, 15.13], [3.64, 3.64, 17.7], [5.46, 5.46, 17.7], [5.45, 5.45, 20.27], [3.57, 3.64, 20.34], [3.77, 3.59, 23.02], [5.39, 5.49, 22.6], [3.64, 7.28, 7.42], [5.46, 9.1, 7.49], [5.46, 9.1, 9.97], [3.64, 7.28, 9.97], [3.64, 7.28, 12.55], [5.46, 9.1, 12.55], [5.46, 9.1, 15.13], [3.64, 7.28, 15.13], [3.64, 7.28, 17.7], [5.46, 9.1, 17.7], [5.45, 9.11, 20.27], [3.57, 7.28, 20.34], [3.7, 7.28, 22.97], [5.39, 9.07, 22.6], [3.64, 10.92, 7.42], [5.46, 12.74, 7.49], [5.46, 12.74, 9.97], [3.64, 10.92, 9.97], [3.64, 10.92, 12.55], [5.46, 12.74, 12.55], [5.46, 12.74, 15.13], [3.64, 10.92, 15.13], [3.64, 10.92, 17.7], [5.46, 12.74, 17.7], [5.45, 12.74, 20.24], [3.57, 10.93, 20.34], [3.78, 10.97, 23.02], [5.44, 12.7, 22.59], [3.64, 14.56, 7.42], [5.46, 16.38, 7.49], [5.46, 16.39, 9.97], [3.64, 14.56, 9.97], [3.64, 14.56, 12.55], [5.46, 16.38, 12.55], [5.46, 16.38, 15.13], [3.64, 14.56, 15.13], [3.64, 14.56, 17.7], [5.46, 16.38, 17.7], [5.45, 16.38, 20.2], [3.64, 14.54, 20.26], [3.77, 14.64, 22.94], [5.47, 16.38, 22.58], [4.9, 16.38, 42.11], [2.41, 16.37, 43.01], [1.8, 14.1, 41.55], [6.25, 14.1, 41.38], [5.38, 14.11, 38.72], [2.61, 14.11, 38.82], [1.78, 11.84, 37.45], [6.29, 11.84, 37.45], [5.42, 16.39, 34.8], [2.65, 16.39, 34.8], [1.78, 14.11, 33.46], [6.29, 14.11, 33.46], [5.42, 14.11, 30.82], [2.65, 14.11, 30.82], [1.83, 11.83, 29.45], [6.35, 11.83, 29.61], [5.32, 16.38, 26.96], [2.57, 16.38, 26.34], [1.62, 13.53, 25.27], [6.22, 14.07, 25.77], [4.9, 2.72, 42.11], [2.41, 2.72, 43.01], [1.8, 0.44, 41.55], [6.25, 0.45, 41.38], [5.38, 0.46, 38.72], [2.61, 0.46, 38.82], [1.78, 16.39, 37.45], [6.29, 16.39, 37.45], [5.42, 2.73, 34.8], [2.65, 2.73, 34.8], [1.78, 0.46, 33.46], [6.29, 0.46, 33.46], [5.42, 0.46, 30.82], [2.65, 0.46, 30.82], [1.87, 16.39, 29.2], [6.35, 16.39, 29.54], [5.46, 2.76, 27.04], [2.7, 3.03, 26.77], [1.62, 1.04, 25.26], [6.22, 0.49, 25.77], [4.9, 7.27, 42.11], [2.41, 7.27, 43.01], [1.8, 4.99, 41.55], [6.25, 5.0, 41.38], [5.38, 5.01, 38.72], [2.61, 5.01, 38.82], [1.78, 2.74, 37.45], [6.29, 2.73, 37.45], [5.42, 7.29, 34.8], [2.65, 7.28, 34.8], [1.78, 5.01, 33.46], [6.29, 5.01, 33.46], [5.42, 5.01, 30.82], [2.65, 5.01, 30.82], [1.83, 2.74, 29.45], [6.35, 2.74, 29.61], [5.47, 7.28, 27.04], [2.71, 7.28, 26.76], [1.69, 5.22, 25.26], [6.27, 5.03, 25.74], [4.9, 11.82, 42.11], [2.41, 11.82, 43.01], [1.8, 9.55, 41.55], [6.25, 9.55, 41.38], [5.38, 9.56, 38.72], [2.61, 9.56, 38.82], [1.78, 7.29, 37.45], [6.29, 7.28, 37.45], [5.42, 11.84, 34.8], [2.65, 11.84, 34.8], [1.78, 9.56, 33.46], [6.29, 9.56, 33.46], [5.42, 9.56, 30.82], [2.65, 9.56, 30.82], [1.83, 7.28, 29.46], [6.35, 7.29, 29.6], [5.46, 11.81, 27.04], [2.7, 11.53, 26.77], [1.69, 9.34, 25.26], [6.27, 9.54, 25.74]], "largest_force_eV_per_A": 0.032}, "run_times": ["structure search with the learned potential PET-MAD and D3 (220 atoms): 206 s on 16 vCPUs (Intel Xeon).", "r²SCAN+rVV10 potentials and edges of a bulk crystal in our DFT code, 2 runs (2 to 4 atoms): 6 to 13 s each on 16 vCPUs (AMD EPYC, Intel Xeon).", "HSE06 band edges of a bulk crystal in our DFT code, 2 runs (2 to 4 atoms): 6 to 11 s each on 16 vCPUs (AMD EPYC, Intel Xeon).", "r²SCAN+rVV10 relaxation of a slab in our DFT code, 3 runs (80 to 220 atoms): 81 to 1,795 s each on 16 vCPUs (AMD EPYC, Intel Xeon).", "r²SCAN+rVV10 single point of a slab in our DFT code, 3 runs (80 to 220 atoms): 116 to 1,142 s each on 16 vCPUs (Intel Xeon)."]}